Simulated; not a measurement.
{"material": "P-6m2 TaN(10-11) on Ia-3 La₂O₃(110)", "family": "metals on semiconductors and insulators", "design": {"substrate": "La2O3 Ia-3", "film": "TaN P-6m2", "fit": 1}, "method": "One abrupt interface between two stoichiometric slabs in vacuum, at 0 K, with the film strained to the substrate. Indices are on the axes of each space group's standard setting. Each crystal was relaxed beforehand in r²SCAN+rVV10 in VASP. The learned potential PET-MAD ranked its faces and endings, and with D3 chose the arrangement, and but for magnetic metals and some other magnets set the film's thinning and inner displacements and each slab's far face, which DFT holds as they are. r²SCAN+rVV10 in our DFT code (PAW, 480 eV, dipole correction) relaxed up to 6 Å on each side of the interface, and the same atoms of each slab alone, for up to three pairs of endings. The values are those of the pair with the highest work of separation less the cost of its two cuts, which is the potential's less what the bare slabs gain in DFT. Band edges are those of the unstrained bulk crystals in HSE06, plus any spin–orbit shift from r²SCAN in VASP, lined up by the atoms' potentials in each slab's middle, and followed to the interface along any field there.", "check_against_measurements": {"summary": "The barriers were compared with published measurements on 249 pairs, whatever face was measured and with a pair's two barriers related by its measured gap, and were 0.45 eV off for electrons and 0.53 for holes (root mean square), with the largest misses on wide gaps. Their differences between two substrates under one metal beat predicting none, though for electrons only narrowly without the gaps of over 5 eV, but those between two metals on one substrate didn't: they were 0.44 eV off against 0.38, though 70% of those measured at 0.2 eV or more had the right sign. The works were compared with those of 62 pairs, mostly from liquid drops on ceramics or glass and then raised by 28% (the median by which the solid metals' calculated surface energies exceed their liquids' measured surface tensions), and were 0.76 J/m² too high on average, most of all on nitrides, SiC and diamond, and their differences were worse than predicting none (1.04 against 0.54 J/m²). The dipole is unchecked. Where two metals' barriers were calculated to differ by 0.65 eV or more, the measured difference was typically a third of that, so a ranking of metals is the calculation's, and may not hold in real contacts. The 25 electron barriers that were calculated at 0.6 eV or less, with 1.5 eV or more for holes, were 0.5 eV too low on average. About a fifth of the library was added after this comparison: most of its magnets, ordered alloys and semimetals, every crystal of over 24 atoms, and those with Pr, Nd or a noble gas. Eleven electron barriers with those metals, seven of them Cr's, were then 0.77 eV off, or 0.43 without Cr on BN, which was 2.2 eV too low. Three more were stopped unfinished.", "properties": {"electron barrier": {"bar": "missed, with an error in a change of substrate of 0.63 eV, against a bar of 0.40 and 1.31 for predicting no change", "least_change_taken_as_resolved": "0.65 eV"}, "hole barrier": {"bar": "missed, with an error in a change of substrate of 0.80 eV, against a bar of 0.40 and 1.71 for predicting no change", "least_change_taken_as_resolved": "0.8 eV"}}, "failed": {"a barrier's change between two metals on one substrate": "an error of 0.44 eV, against a bar of 0.40 and 0.38 for predicting no change", "work of separation": "an error in a change of 1.04 J/m², against a bar of 0.45 and 0.54 for predicting no change"}}, "known_limit": "Against measurements of liquid metals on crystals with a gap, this method's works of separation did worse than predicting no change. They are those of ideal, clean faces, and can be many times the measured ones, above all on diamond, SiC and nitrides.", "warnings": ["Only those faces of La₂O₃ that have small cells were tried, so it may have one of lower energy.", "Nothing tests how far the two crystals would react in time, or whether this interface could be grown. Other faces, endings or oxygen contents can give very different values."], "caution": "Some of these results are doubtful; see the notes after them.", "substrate": {"formula": "La2O3", "space_group": "Ia-3", "lattice_lengths_A": [11.335, 11.335, 11.335], "face": "(110)", "cells_in_the_ending": 1, "outer_planes_before_relaxing": "LaO₃, La₃O₃ at 0.4 Å, La₃O₄ at 2.2 Å, LaO₂ at 2.5 Å", "on_the_relaxed_bare_face": "each element's outermost atom lies at a depth of 0.0 Å for O and 0.1 Å for La", "hse06_gap_eV": 4.91, "r2scan_rvv10_gap_without_spin_orbit_coupling_eV": 3.78, "spin_orbit_coupling_included": true, "bare_ionisation_energy_eV": 5.17, "bare_electron_affinity_eV": 0.26}, "film": {"formula": "TaN", "space_group": "P-6m2", "lattice_lengths_A": [2.931, 2.931, 2.881], "face": "(10-11)", "cells_in_the_ending": 1, "outer_planes_before_relaxing": "Ta, N at 0.3 Å, Ta at 1.9 Å, N at 2.2 Å", "on_the_relaxed_bare_face": "each element's outermost atom lies at a depth of 0.0 Å for Ta and 0.3 Å for N", "note": "The lattice lengths are the unstrained crystal's, and the bare levels the strained film's.", "bare_work_function_eV": 4.53}, "fit": "8 cells of TaN(10-11) on 1 of La₂O₃(110), with [14-5-6] along [1-1-1], in 90.8 Å² and 212 atoms; the film is strained by +4.4% and −3.3% in the plane and −0.2% along its normal", "values": {"electron_barrier_eV": 0.47, "hole_barrier_eV": 4.44, "work_of_separation_J_per_m2": 2.82, "shortest_distance_across_A": 2.0, "interface_dipole_eV": 3.81}, "standard_errors": {"work_of_separation_J_per_m2": 0.02, "electron_barrier_eV": 0.19, "hole_barrier_eV": 0.19, "interface_dipole_eV": 0.12, "shortest_distance_across_A": 0.02}, "definitions": {"electron_barrier_eV": "The substrate's conduction edge less the Fermi level.", "hole_barrier_eV": "The Fermi level less the substrate's valence edge.", "work_of_separation_J_per_m2": "The energy to part the interface into two relaxed slabs, with the film still strained.", "shortest_distance_across_A": "The shortest distance between an atom of the substrate and one of the film.", "interface_dipole_eV": "How far joining raises the film's levels against the substrate's, from where a common vacuum level puts them.", "standard_errors": "Rough allowances for tied endings, a field in a slab, charge in r²SCAN's bands or a semimetal's gap on the k-mesh. They aren't statistical, and leave out the method's own error."}, "search": ["the learned potential PET-MAD, with D3's dispersion, relaxed 32 placings of 2 pairs of endings, and has a work of separation of 2.88 J/m² for this one", "La₂O₃ ends, before relaxing and in one cell of its face, in LaO₃, La₃O₃ at 0.4 Å, La₃O₄ at 2.2 Å, LaO₂ at 2.5 Å", "TaN ends, before relaxing and in one cell of its face, in Ta, N at 0.3 Å, Ta at 1.9 Å, N at 2.2 Å"], "other_endings": ["in the same DFT with La₂O₃ ending in La₃O₄, LaO₂ at 0.4 Å, LaO₃ at 2.0 Å, La₃O₃ at 2.4 Å, which ranks 0.04 J/m² behind: electron barrier 0.84 eV, hole barrier 4.07 eV, dipole +3.56 eV and work of separation 2.78 J/m², with a bare ionisation energy of 5.04 eV for La₂O₃ and Ta–O nearest across (its joined cell's furthest atom, of O, moved 0.70 Å)", "another pair of endings ties with the first, in this ranking or in the potential's alone, so its values could have come first"], "bonding": "shortest distance across 2.00 Å (Ta–O, the film's atom first); contacts within 1.17 times their covalent radii and 0.7 Å of both atoms' shortest: Ta–O 9.9 per nm² at 2.00–2.21 Å, N–La 6.6 per nm² at 2.58–2.94 Å, Ta–La 1.1 per nm² at 3.38 Å", "structure": {"cell_A": [[9.816, 0.0, 0.0], [-3.272, 9.255, 0.0], [0.0, 0.0, 44.8]], "symbols": "La O O O La La O O O La O La O O La La O O La O La O O O La La O O O La O La O O La La O O La O La O O O La La O O O La O La O O La La O O La O La O O O La La O O O La O La O O La La O O La O La O O O La La O O O La O La O O La La O O La O N Ta N Ta N Ta N Ta N Ta N Ta N Ta N Ta N Ta N Ta N Ta N Ta N Ta N Ta N Ta N Ta N Ta N Ta N Ta N Ta N Ta N Ta N Ta N Ta N Ta N Ta N Ta N Ta N Ta N Ta N Ta N Ta N Ta N Ta N Ta N Ta N Ta N Ta N Ta N Ta N Ta N Ta N Ta N Ta N Ta N Ta N Ta N Ta N Ta N Ta N Ta N Ta N Ta N Ta N Ta N Ta", "substrate_atoms": 100, "positions_from_the_learned_potential_A": [[1.87, 5.61, 6.58], [5.87, 8.56, 6.68], [5.57, 0.93, 6.63], [4.21, 5.54, 6.76], [4.71, 3.2, 6.82], [-1.84, 7.83, 6.79], [6.94, 3.51, 7.08], [2.18, 3.46, 6.98], [-0.43, 5.98, 6.87], [7.86, 1.27, 6.98], [-0.83, 9.18, 8.3], [4.75, 7.07, 8.38], [2.24, 6.88, 8.46], [-0.58, 2.4, 8.61], [-1.57, 4.6, 8.6], [1.6, 9.25, 8.65], [7.16, 6.83, 8.7], [4.27, 2.35, 8.93], [1.77, 2.19, 8.91], [7.27, 0.12, 8.95], [-1.45, 7.96, 10.49], [7.11, 3.47, 10.53], [4.34, 5.98, 10.51], [-0.54, 5.66, 10.64], [1.82, 6.04, 10.69], [8.34, 1.43, 10.69], [2.22, 3.69, 10.76], [0.87, 8.36, 10.83], [0.89, 0.88, 10.84], [4.74, 3.62, 10.9], [4.17, 9.25, 12.37], [7.99, 4.76, 12.44], [-2.49, 7.17, 12.46], [4.06, 2.02, 12.58], [4.91, 6.94, 12.67], [1.64, 2.31, 12.67], [-0.78, 2.61, 12.76], [2.49, 6.72, 12.88], [1.82, 9.12, 12.9], [5.65, 4.64, 12.97], [8.37, 1.02, 14.45], [2.38, 3.73, 14.52], [-0.9, 5.52, 14.53], [1.04, 0.95, 14.61], [-1.82, 7.83, 14.68], [4.72, 3.21, 14.68], [0.55, 8.24, 14.74], [5.5, 7.94, 14.82], [5.99, 1.17, 14.83], [1.45, 5.92, 14.9], [5.76, 4.56, 16.38], [1.45, 2.45, 16.45], [8.77, 2.27, 16.47], [2.72, 7.07, 16.59], [4.91, 0.0, 16.68], [-1.64, 4.63, 16.68], [3.82, 2.18, 16.77], [-2.23, 6.98, 16.89], [5.09, 6.81, 16.91], [0.78, 4.7, 16.98], [5.09, 3.34, 18.45], [0.55, 8.09, 18.53], [1.04, 1.32, 18.54], [5.99, 1.01, 18.62], [8.37, 1.42, 18.68], [1.82, 6.05, 18.68], [5.5, 8.3, 18.75], [7.44, 3.73, 18.83], [4.17, 5.53, 18.84], [-1.82, 8.23, 18.91], [0.92, 4.65, 20.45], [4.75, 0.15, 20.41], [4.13, 2.55, 20.52], [7.28, 6.68, 20.61], [1.7, 2.35, 20.58], [4.85, 6.94, 20.66], [2.43, 7.24, 20.89], [9.09, 2.03, 20.96], [-1.44, 4.52, 20.81], [2.42, 0.06, 21.06], [1.77, 5.58, 22.52], [5.58, 8.3, 22.62], [5.74, 0.9, 22.5], [4.23, 5.55, 22.57], [4.78, 3.26, 22.78], [-1.88, 7.89, 22.64], [7.18, 3.54, 22.61], [2.28, 3.3, 22.73], [-0.57, 5.95, 22.72], [7.98, 1.24, 22.94], [-0.93, 9.06, 24.66], [4.85, 6.82, 24.45], [2.19, 6.84, 25.06], [8.79, 2.31, 25.11], [-1.63, 4.65, 24.43], [1.46, 9.01, 24.27], [7.24, 6.86, 24.71], [4.06, 1.97, 24.67], [1.62, 2.18, 24.62], [3.77, 9.15, 25.1], [1.51, 7.31, 38.22], [4.36, 0.09, 37.98], [-0.23, 8.54, 36.42], [1.65, 7.21, 36.12], [2.03, 8.68, 34.51], [-0.16, 8.5, 34.22], [3.49, 0.71, 32.64], [2.1, 8.63, 32.33], [0.86, 7.77, 30.75], [3.57, 0.66, 30.44], [3.14, 7.9, 28.87], [0.92, 7.73, 28.49], [1.33, 9.18, 26.9], [4.05, 2.13, 26.65], [3.96, 3.84, 38.22], [3.54, 5.88, 37.98], [2.23, 5.07, 36.42], [4.11, 3.74, 36.12], [4.48, 5.21, 34.51], [2.29, 5.03, 34.22], [2.67, 6.49, 32.64], [4.56, 5.16, 32.33], [3.31, 4.31, 30.75], [2.74, 6.44, 30.44], [5.59, 4.43, 28.88], [3.37, 4.26, 28.51], [3.8, 5.72, 26.98], [3.18, 7.86, 26.72], [-2.58, 8.47, 38.22], [0.27, 1.25, 37.98], [8.77, 0.44, 36.42], [-2.44, 8.37, 36.12], [1.21, 0.58, 34.51], [8.83, 0.4, 34.22], [-0.6, 1.86, 32.64], [1.28, 0.53, 32.33], [6.58, 8.94, 30.76], [-0.52, 1.81, 30.44], [-0.94, 9.05, 28.88], [6.66, 8.88, 28.52], [0.55, 1.06, 26.97], [-0.11, 3.23, 26.78], [-0.13, 5.0, 38.22], [-0.55, 7.03, 37.98], [-1.86, 6.23, 36.42], [0.02, 4.9, 36.12], [0.39, 6.37, 34.51], [-1.8, 6.18, 34.22], [-1.42, 7.65, 32.64], [0.46, 6.32, 32.33], [-0.77, 5.46, 30.76], [-1.34, 7.6, 30.45], [1.5, 5.58, 28.82], [-0.71, 5.43, 28.51], [-0.32, 6.86, 26.95], [-0.92, 9.01, 26.65], [2.33, 1.53, 38.22], [1.91, 3.56, 37.98], [0.59, 2.76, 36.42], [2.47, 1.43, 36.12], [2.84, 2.9, 34.51], [0.65, 2.71, 34.22], [1.04, 4.18, 32.64], [2.92, 2.85, 32.33], [1.68, 1.99, 30.75], [1.11, 4.13, 30.44], [3.97, 2.11, 28.88], [1.77, 1.93, 28.52], [2.15, 3.38, 26.92], [1.55, 5.54, 26.57], [5.6, 6.16, 38.22], [5.18, 8.19, 37.98], [3.86, 7.39, 36.42], [5.74, 6.06, 36.12], [6.12, 7.53, 34.51], [3.93, 7.34, 34.22], [4.31, 8.8, 32.64], [6.19, 7.47, 32.33], [4.94, 6.62, 30.76], [4.38, 8.76, 30.44], [7.23, 6.75, 28.9], [5.02, 6.57, 28.54], [5.42, 8.01, 26.97], [8.13, 0.9, 26.62], [8.05, 2.69, 38.22], [7.63, 4.72, 37.98], [6.32, 3.91, 36.42], [8.2, 2.59, 36.12], [-1.25, 4.06, 34.51], [6.38, 3.87, 34.22], [6.76, 5.33, 32.64], [-1.17, 4.0, 32.33], [7.4, 3.15, 30.76], [6.84, 5.29, 30.45], [-0.12, 3.27, 28.9], [7.46, 3.09, 28.54], [7.87, 4.55, 26.99], [7.24, 6.72, 26.68], [6.42, 0.37, 38.22], [6.0, 2.41, 37.98], [4.68, 1.6, 36.42], [6.56, 0.27, 36.12], [6.93, 1.74, 34.51], [4.74, 1.56, 34.22], [5.13, 3.02, 32.64], [7.01, 1.69, 32.33], [5.77, 0.83, 30.75], [5.19, 2.97, 30.44], [8.06, 0.95, 28.84], [5.83, 0.79, 28.5], [6.22, 2.27, 27.0], [5.65, 4.39, 26.75]], "relaxed_positions_A": [[1.87, 5.61, 6.58], [5.87, 8.56, 6.68], [5.57, 0.93, 6.63], [4.21, 5.54, 6.76], [4.71, 3.2, 6.82], [-1.84, 7.83, 6.79], [6.94, 3.51, 7.08], [2.18, 3.46, 6.98], [-0.43, 5.98, 6.87], [7.86, 1.27, 6.98], [-0.83, 9.18, 8.3], [4.75, 7.07, 8.38], [2.24, 6.88, 8.46], [-0.58, 2.4, 8.61], [-1.57, 4.6, 8.6], [1.6, 9.25, 8.65], [7.16, 6.83, 8.7], [4.27, 2.35, 8.93], [1.77, 2.19, 8.91], [7.27, 0.12, 8.95], [-1.45, 7.96, 10.49], [7.11, 3.47, 10.53], [4.34, 5.98, 10.51], [-0.54, 5.66, 10.64], [1.82, 6.04, 10.69], [8.34, 1.43, 10.69], [2.22, 3.69, 10.76], [0.87, 8.36, 10.83], [0.89, 0.88, 10.84], [4.74, 3.62, 10.9], [4.17, 9.25, 12.37], [7.99, 4.76, 12.44], [-2.49, 7.17, 12.46], [4.06, 2.02, 12.58], [4.91, 6.94, 12.67], [1.64, 2.31, 12.67], [-0.78, 2.61, 12.76], [2.49, 6.72, 12.88], [1.82, 9.12, 12.9], [5.65, 4.64, 12.97], [8.37, 1.02, 14.45], [2.38, 3.73, 14.52], [-0.9, 5.52, 14.53], [1.04, 0.95, 14.61], [-1.82, 7.83, 14.68], [4.72, 3.21, 14.68], [0.55, 8.24, 14.74], [5.5, 7.94, 14.82], [5.99, 1.17, 14.83], [1.45, 5.92, 14.9], [5.76, 4.56, 16.38], [1.45, 2.45, 16.45], [8.77, 2.27, 16.47], [2.72, 7.07, 16.59], [4.91, 0.0, 16.68], [-1.64, 4.63, 16.68], [3.82, 2.18, 16.77], [-2.23, 6.98, 16.89], [5.09, 6.81, 16.91], [0.78, 4.7, 16.98], [5.09, 3.34, 18.45], [0.55, 8.09, 18.53], [1.04, 1.32, 18.54], [5.99, 1.01, 18.62], [8.37, 1.42, 18.68], [1.82, 6.05, 18.68], [5.5, 8.3, 18.75], [7.44, 3.73, 18.83], [4.17, 5.53, 18.84], [-1.82, 8.23, 18.91], [0.92, 4.63, 20.42], [4.74, 0.15, 20.43], [4.09, 2.54, 20.48], [7.31, 6.67, 20.6], [1.67, 2.32, 20.66], [4.87, 6.95, 20.7], [2.44, 7.22, 20.84], [9.05, 2.04, 20.93], [-1.44, 4.49, 20.86], [2.41, 0.04, 21.06], [1.81, 5.58, 22.52], [5.62, 8.3, 22.6], [5.76, 0.84, 22.47], [4.28, 5.54, 22.54], [4.75, 3.2, 22.8], [-1.87, 7.87, 22.68], [7.17, 3.54, 22.66], [2.27, 3.31, 22.75], [-0.53, 5.91, 22.74], [8.0, 1.23, 22.99], [-0.88, 9.04, 24.72], [4.86, 6.78, 24.5], [2.23, 6.82, 25.1], [8.8, 2.3, 25.12], [-1.65, 4.66, 24.47], [1.49, 8.99, 24.32], [7.28, 6.91, 24.74], [4.18, 1.91, 24.67], [1.67, 2.15, 24.72], [3.82, 9.15, 25.13], [1.52, 7.34, 38.29], [4.38, 0.12, 38.05], [-0.22, 8.57, 36.49], [1.67, 7.24, 36.19], [2.04, 8.71, 34.58], [-0.15, 8.52, 34.29], [3.5, 0.73, 32.71], [2.11, 8.65, 32.4], [0.86, 7.8, 30.8], [3.57, 0.69, 30.5], [3.13, 7.94, 28.92], [0.91, 7.76, 28.57], [1.3, 9.22, 26.97], [4.04, 2.22, 26.69], [3.98, 3.87, 38.29], [3.56, 5.9, 38.05], [2.24, 5.1, 36.49], [4.12, 3.77, 36.19], [4.49, 5.24, 34.58], [2.3, 5.05, 34.29], [2.69, 6.51, 32.71], [4.57, 5.18, 32.4], [3.31, 4.34, 30.81], [2.73, 6.48, 30.5], [5.57, 4.47, 28.94], [3.35, 4.3, 28.61], [3.8, 5.76, 27.05], [3.19, 7.88, 26.79], [-2.57, 8.5, 38.29], [0.29, 1.27, 38.05], [8.78, 0.47, 36.49], [-2.42, 8.39, 36.19], [1.22, 0.61, 34.58], [8.85, 0.42, 34.29], [-0.59, 1.89, 32.71], [1.3, 0.56, 32.4], [6.58, 8.97, 30.81], [-0.53, 1.84, 30.5], [-0.95, 9.08, 28.91], [6.64, 8.92, 28.6], [0.55, 1.08, 27.0], [-0.09, 3.26, 26.82], [-0.11, 5.02, 38.29], [-0.53, 7.06, 38.05], [-1.85, 6.25, 36.49], [0.03, 4.92, 36.19], [0.4, 6.39, 34.58], [-1.79, 6.21, 34.29], [-1.4, 7.67, 32.71], [0.48, 6.34, 32.4], [-0.77, 5.49, 30.81], [-1.34, 7.63, 30.51], [1.49, 5.62, 28.87], [-0.72, 5.46, 28.59], [-0.32, 6.89, 27.01], [-0.9, 9.03, 26.72], [2.34, 1.55, 38.29], [1.92, 3.59, 38.05], [0.6, 2.78, 36.49], [2.48, 1.45, 36.19], [2.86, 2.92, 34.58], [0.67, 2.74, 34.29], [1.05, 4.2, 32.71], [2.93, 2.87, 32.4], [1.68, 2.02, 30.81], [1.11, 4.16, 30.5], [3.95, 2.15, 28.91], [1.74, 1.98, 28.6], [2.13, 3.42, 26.99], [1.58, 5.55, 26.66], [5.61, 6.18, 38.29], [5.19, 8.22, 38.05], [3.88, 7.41, 36.49], [5.76, 6.08, 36.19], [6.13, 7.55, 34.58], [3.94, 7.36, 34.29], [4.32, 8.83, 32.71], [6.2, 7.5, 32.4], [4.94, 6.65, 30.82], [4.38, 8.79, 30.5], [7.22, 6.78, 28.93], [4.99, 6.62, 28.64], [5.41, 8.03, 27.02], [8.13, 0.93, 26.68], [8.07, 2.71, 38.29], [7.65, 4.74, 38.05], [6.33, 3.94, 36.49], [8.21, 2.61, 36.19], [-1.23, 4.08, 34.58], [6.39, 3.89, 34.29], [6.78, 5.36, 32.71], [-1.16, 4.03, 32.4], [7.41, 3.17, 30.81], [6.84, 5.32, 30.51], [-0.14, 3.31, 28.94], [7.47, 3.13, 28.6], [7.85, 4.6, 27.04], [7.21, 6.7, 26.75], [6.43, 0.4, 38.29], [6.01, 2.43, 38.05], [4.69, 1.62, 36.49], [6.57, 0.3, 36.19], [6.95, 1.77, 34.58], [4.76, 1.58, 34.29], [5.14, 3.04, 32.71], [7.02, 1.71, 32.4], [5.77, 0.86, 30.8], [5.2, 3.0, 30.51], [8.05, 0.99, 28.87], [5.83, 0.83, 28.56], [6.25, 2.29, 27.04], [5.62, 4.43, 26.82]], "largest_force_eV_per_A": 0.057}, "notes_on_the_results": {"warnings": ["The slab of La₂O₃ carries a field, by which its levels are put 0.29 eV lower at the interface than in its middle. The values are less sure for that."]}, "run_times": ["structure search with the learned potential PET-MAD and D3 (212 atoms): 342 s on 16 vCPUs (Intel Xeon).", "r²SCAN+rVV10 potentials and edges of a bulk crystal in our DFT code (40 atoms): 14 s on 16 vCPUs (AMD EPYC).", "HSE06 band edges of a bulk crystal in our DFT code (40 atoms): 18 s on 60 vCPUs (AMD EPYC).", "r²SCAN+rVV10 relaxation of a slab in our DFT code, 2 runs (212 atoms): 3,733 to 5,553 s each on 16 vCPUs (Intel Xeon).", "r²SCAN+rVV10 relaxation of a slab in our DFT code, 2 runs (212 atoms): 4,424 to 10,020 s each on 16 vCPUs (Intel Xeon).", "r²SCAN+rVV10 single point of a slab in our DFT code (212 atoms): 2,631 s on 60 vCPUs (AMD EPYC).", "r²SCAN+rVV10 relaxation of a slab in our DFT code, 4 runs (100 to 212 atoms): 89 to 807 s each on 16 vCPUs (AMD EPYC, Intel Xeon).", "r²SCAN+rVV10 single point of a slab in our DFT code, 3 runs (100 to 112 atoms): 167 to 312 s each on 16 vCPUs (AMD EPYC, Intel Xeon).", "r²SCAN+rVV10 single point of a slab in our DFT code (212 atoms): 297 s on 60 vCPUs (Intel Xeon)."]}